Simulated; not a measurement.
{"formula": "CaNiIO6", "space_group": "P312", "property": "band gap", "method": {"name": "HSE06, without phonons or spin–orbit coupling, but for the values that name the coupling", "program": "dft", "known_error": "In our tests on 44 magnetic insulators of 3d metals, HSE06 missed the measured gap, mostly an edge of absorption, by 0.7 eV on average, and was usually too wide."}, "notes": ["HSE06 can hold up moments and open a false gap in a compound that is really a metal, as many with one d electron or a mixed valence are.", "That is with the moments along c, and is only an estimate, since a magnet's band edges may be other states in the two methods.", "The remaining notes are on the crystal's structure and ground state.", "r²SCAN can choose the wrong magnetic order, or give one to a crystal that really has none."], "caution": "The crystal's structure or ground state is in some doubt; see the notes after the results.", "structure": {"cell": {"a": 5.035, "c": 5.065}, "sites": [["Ca", "1a", 0, 0, 0], ["Ni", "1d", "1/3", "2/3", 0.5], ["I", "1f", "2/3", "1/3", 0.5], ["O", "6l", 0.3748, 0.0091, 0.7095]], "relaxed_in": "r²SCAN", "starting_structure": "a guess, made by putting other elements into a structure that a learned potential had relaxed, and scaling its cell"}, "values": {"band_gap_eV": 2.2, "gap_type": null, "least_direct_gap_eV": null, "band_gap_with_spin_orbit_eV": 2.2, "sizes_of_the_largest_moments_within_atomic_spheres_μB": {"Ni": 0.87}}, "ground_state": {"method": "r²SCAN", "program": "dft", "energy_above_hull_meV_per_atom": 0, "band_gap_eV": 0.5, "band_gap_with_spin_orbit_eV": 0.5, "magnetic_order": "ferromagnetic", "kind_of_order_is_decided_in_this_method": false}, "notes_on_the_results": {"notes": ["Whether the gap is direct is left open, since the calculated cell, of 18 atoms, is nearly 2 copies of a smaller one, whose bands it folds together.", "Spin–orbit coupling doesn't change the gap in r²SCAN on this structure, and so is taken not to change HSE06's.", "The remaining notes are on the crystal's structure and ground state.", "The magnetic order is undecided, since the lowest states are too close to rank with confidence.", "The gap depends on the order: in r²SCAN and on the same k-points, another state, with opposed spins and no net moment, has a gap that is 0.26 eV wider.", "A distortion to a lower symmetry strains the crystal by up to 1.5% and shifts atoms by up to 0.10 Å, which is averaged out in the structure that is given."]}, "run_times": {"this_property": ["HSE06 single point with band energies (18 atoms, 36 k-points, bands at 5 k-points, spin-polarised): 1.8 min on 16 vCPUs (Intel Xeon)."]}}